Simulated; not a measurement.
{"material": "P6₃/mmc PtSb(10-10) on P-3m1 SbTe(0001)", "family": "metals on semiconductors and insulators", "design": {"substrate": "SbTe", "film": "PtSb", "fit": 1}, "method": "Our DFT code. r²SCAN+rVV10 with PAW at 480 eV and a dipole correction, on two stoichiometric slabs that meet at one interface, in vacuum. A metal's slab is about 12 Å thick, and another's about 18 to 22 Å, or less in the densest crystals. The learned potential PET-MAD, with D3, thins the strained film, relaxes each slab's far face, and searches the placings of a few stored endings. It moves a magnetic metal, and some other magnets, only as a whole, and those thin as a usual metal does. For up to three pairs of endings, DFT then relaxes up to 6 Å on each side of the interface, with the rest of the film rigid, and the same atoms of each slab alone. The values are those of the pair with the highest work of separation less the cost of its two cuts, which is the potential's less what the bare slabs gain in DFT. Band edges are the unstrained bulk crystals' in HSE06, plus spin–orbit shifts from r²SCAN in VASP where an element is as heavy as Cu (in a magnet, only with Se, Br, Te or I). They are lined up by the atoms' potentials in each slab's middle, and followed to the interface along any field there. Where a metal's carriers enter r²SCAN's own bands, they are read just behind the relaxed atoms. The crystals were relaxed once beforehand in VASP's r²SCAN+rVV10, and PET-MAD ranked their faces.", "check_against_measurements": {"summary": "The barriers were compared with published measurements on 249 pairs, whatever face was measured and with a pair's two barriers related by its measured gap, and were 0.45 eV off for electrons and 0.53 for holes (root mean square), with the largest misses on wide gaps. Their differences between two substrates under one metal beat predicting none, though for electrons only narrowly without the gaps of over 5 eV, but those between two metals on one substrate didn't: they were 0.44 eV off against 0.38, though 70% of those measured at 0.2 eV or more had the right sign. The works were compared with those of 62 pairs, mostly from liquid drops on ceramics or glass and then raised by 28% (the median by which the solid metals' calculated surface energies exceed their liquids' measured surface tensions), and were 0.76 J/m² too high on average, most of all on nitrides, SiC and diamond, and their differences were worse than predicting none (1.04 against 0.54 J/m²). The dipole is unchecked. Where two metals' barriers were calculated to differ by 0.65 eV or more, the measured difference was typically a third of that, so a ranking of metals is the calculation's, and may not hold in real contacts. The 25 electron barriers that were calculated at 0.6 eV or less, with 1.5 eV or more for holes, were 0.5 eV too low on average. About a fifth of the library was added after this comparison: most of its magnets, ordered alloys and semimetals, every crystal of over 24 atoms, and those with Pr, Nd or a noble gas. Eleven electron barriers with those metals, seven of them Cr's, were then 0.77 eV off, or 0.43 without Cr on BN, which was 2.2 eV too low. Three more were stopped unfinished.", "properties": {"electron barrier": {"bar": "missed, with an error in a change of substrate of 0.63 eV, against a bar of 0.40 and 1.31 for predicting no change", "least_change_taken_as_resolved": "0.65 eV"}, "hole barrier": {"bar": "missed, with an error in a change of substrate of 0.80 eV, against a bar of 0.40 and 1.71 for predicting no change", "least_change_taken_as_resolved": "0.8 eV"}}, "failed": {"a barrier's change between two metals on one substrate": "an error of 0.44 eV, against a bar of 0.40 and 0.38 for predicting no change", "work of separation": "an error in a change of 1.04 J/m², against a bar of 0.45 and 0.54 for predicting no change"}}, "known_limit": "Against measurements of liquid metals on crystals with a gap, this method's works of separation did worse than predicting no change. They are those of ideal, clean faces, and can be many times the measured ones, above all on diamond, SiC and nitrides.", "no_result": "The band edges of bulk SbTe couldn't be calculated, so no DFT was run on the interface. The electrons did not reach self-consistency.", "run_times": ["r²SCAN+rVV10 potentials and edges of a bulk crystal in our DFT code (12 atoms): 6 s on 16 vCPUs (AMD EPYC).", "HSE06 band edges of a bulk crystal in our DFT code (12 atoms): 38 s on 16 vCPUs (AMD EPYC).", "a step, with no result: 763 s on 16 vCPUs (AMD EPYC).", "structure search with the learned potential PET-MAD and D3 (136 atoms): 121 s on 16 vCPUs (AMD EPYC)."]}